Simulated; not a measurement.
{"formula": "EuPdPtAl2", "space_group": "P4/nmm", "property": "Bader charges", "method": {"name": "r²SCAN, with Bader's analysis of the density", "program": "our DFT code", "known_error": "In our tests on over 100 crystals, our DFT code's and VASP's mean charges of an element differed by 0.01 e in the median, and by about 0.3 e at most, in perchlorates, where our DFT code's match a calculation with all the electrons."}, "notes": ["Sites are numbered by element in the order of the structure's list, and are given only where an element's atoms differ by 0.05 e or more.", "A Bader charge is not an oxidation state: in a salt it's usually smaller, and in an alloy it also counts how the atoms share the space.", "Our own script averages the atoms' charges, and gives any maximum of the density on a bond between two like atoms of a non-metal or metalloid to those atoms.", "Electrons between the atoms, as in an electride, count as an atom's unless the density has a maximum there.", "The values leave out spin–orbit coupling.", "The remaining notes are on the crystal's structure and ground state.", "r²SCAN puts Eu's filled 4f levels too high, which narrows the gap of a compound of divalent Eu or closes it, and its volume can be 5% too small.", "r²SCAN can choose the wrong magnetic order in a metal."], "caution": "The crystal's structure or ground state is in some doubt; see the notes after the results.", "values": {"mean_charges_e": {"Eu": 1.4, "Pd": -1.67, "Pt": -3.16, "Al": 1.71}, "charges_of_unlike_sites_e": {"Al1": 1.79, "Al2": 1.64}, "mean_basin_volumes_Å3": {"Eu": 19.1, "Pd": 25.4, "Pt": 35.2, "Al": 8.2}}, "structure": {"origin_choice": 2, "cell": {"a": 4.342, "c": 10.193}, "sites": [["Eu", "2c", 0.25, 0.25, 0.2483], ["Pd", "2a", 0.75, 0.25, 0], ["Pt", "2c", 0.25, 0.25, 0.6314], ["Al", "2b", 0.75, 0.25, 0.5], ["Al", "2c", 0.25, 0.25, 0.8772]], "relaxed_in": "r²SCAN", "starting_structure": "a guess, made by putting other elements into another crystal's structure, and relaxing or resizing it with learned potentials"}, "ground_state": {"method": "r²SCAN", "program": "our DFT code", "energy_above_hull_meV_per_atom": 0, "magnetic_order": "antiferromagnetic"}, "notes_on_the_results": {"notes": ["The remaining notes are on the crystal's structure and ground state.", "In its magnetic order, a distortion strains the crystal by up to 0.8%, which is averaged out in the structure that is given."]}, "run_times": {"this_property": ["Our DFT code, r²SCAN single point with Bader charges (20 atoms, 256 k-points, spin-polarised): 66 s on 16 vCPUs (AMD EPYC)."]}}